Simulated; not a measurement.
{"material": "Cmcm Pd₃S(110) on P6₃/mmc K₃Bi(10-10)", "family": "metals on semiconductors and insulators", "design": {"substrate": "K3Bi", "film": "Pd3S", "fit": 1}, "method": "One abrupt interface between two stoichiometric slabs in vacuum, at 0 K, with the film strained to the substrate. Indices are on the axes of each space group's standard setting. Each crystal was relaxed beforehand in r²SCAN+rVV10 in VASP. The learned potential PET-MAD ranked its faces and endings, and with D3 chose the arrangement, and but for magnetic metals and some other magnets set the film's thinning and inner displacements and each slab's far face, which DFT holds as they are. r²SCAN+rVV10 in our DFT code (PAW, 480 eV, dipole correction) relaxed up to 6 Å on each side of the interface, and the same atoms of each slab alone, for up to three pairs of endings. The values are those of the pair with the highest work of separation less the cost of its two cuts, which is the potential's less what the bare slabs gain in DFT. Band edges are those of the unstrained bulk crystals in HSE06, plus any spin–orbit shift, lined up by the atoms' potentials in each slab's middle, and followed to the interface along any field there. The spin–orbit shifts of K₃Bi are HSE06's own, on that build. They're how far the whole zone's edges move, against the mean potential, when the coupling is turned on.", "check_against_measurements": {"summary": "The barriers were compared with published measurements on 249 pairs, whatever face was measured and with a pair's two barriers related by its measured gap, and were 0.45 eV off for electrons and 0.53 for holes (root mean square), with the largest misses on wide gaps. Their differences between two substrates under one metal beat predicting none, though for electrons only narrowly without the gaps of over 5 eV, but those between two metals on one substrate didn't: they were 0.44 eV off against 0.38, though 70% of those measured at 0.2 eV or more had the right sign. The works were compared with those of 62 pairs, mostly from liquid drops on ceramics or glass and then raised by 28% (the median by which the solid metals' calculated surface energies exceed their liquids' measured surface tensions), and were 0.76 J/m² too high on average, most of all on nitrides, SiC and diamond, and their differences were worse than predicting none (1.04 against 0.54 J/m²). The dipole is unchecked. Where two metals' barriers were calculated to differ by 0.65 eV or more, the measured difference was typically a third of that, so a ranking of metals is the calculation's, and may not hold in real contacts. The 25 electron barriers that were calculated at 0.6 eV or less, with 1.5 eV or more for holes, were 0.5 eV too low on average. About a fifth of the library was added after this comparison: most of its magnets, ordered alloys and semimetals, every crystal of over 24 atoms, and those with Pr, Nd or a noble gas. Eleven electron barriers with those metals, seven of them Cr's, were then 0.77 eV off, or 0.43 without Cr on BN, which was 2.2 eV too low. Three more were stopped unfinished.", "properties": {"electron barrier": {"bar": "missed, with an error in a change of substrate of 0.63 eV, against a bar of 0.40 and 1.31 for predicting no change", "least_change_taken_as_resolved": "0.65 eV"}, "hole barrier": {"bar": "missed, with an error in a change of substrate of 0.80 eV, against a bar of 0.40 and 1.71 for predicting no change", "least_change_taken_as_resolved": "0.8 eV"}}, "failed": {"a barrier's change between two metals on one substrate": "an error of 0.44 eV, against a bar of 0.40 and 0.38 for predicting no change", "work of separation": "an error in a change of 1.04 J/m², against a bar of 0.45 and 0.54 for predicting no change"}}, "known_limit": "Against measurements of liquid metals on crystals with a gap, this method's works of separation did worse than predicting no change. They are those of ideal, clean faces, and can be many times the measured ones, above all on diamond, SiC and nitrides.", "warnings": ["Nothing tests how far the two crystals would react in time, or whether this interface could be grown. Other faces, endings or oxygen contents can give very different values."], "caution": "Some of these results are doubtful; see the notes after them.", "substrate": {"formula": "K3Bi", "space_group": "P6_3/mmc", "lattice_lengths_A": [6.129, 6.129, 10.856], "face": "(10-10)", "cells_in_the_ending": 1, "outer_planes_before_relaxing": "K, K₂Bi at 1.8 Å (the cut goes through a plane of K₂, and leaves it partly filled, with K)", "on_the_relaxed_bare_face": "each element's outermost atom lies at a depth of 0.0 Å for K and 1.8 Å for Bi", "hse06_gap_eV": 0.06, "r2scan_rvv10_gap_without_spin_orbit_coupling_eV": 0.44, "spin_orbit_coupling_included": true, "bare_ionisation_energy_eV": 2.24, "bare_electron_affinity_eV": 2.17}, "film": {"formula": "Pd3S", "space_group": "Cmcm", "lattice_lengths_A": [7.367, 5.358, 6.299], "face": "(110)", "cells_in_the_ending": 1, "outer_planes_before_relaxing": "Pd, S at 0.6 Å, Pd at 1.3 Å, Pd₂ at 2.0 Å", "on_the_relaxed_bare_face": "each element's outermost atom lies at a depth of 0.0 Å for S and 0.2 Å for Pd", "note": "The lattice lengths are the unstrained crystal's, and the bare levels the strained film's.", "bare_work_function_eV": 5.26}, "fit": "5 cells of Pd₃S(110) on 2 of K₃Bi(10-10), with [001] along [1-210], in 133.1 Å² and 200 atoms; the film is strained by −2.7% and −4.7% in the plane and +4.1% along its normal", "values": {"electron_barrier_eV": 0.16, "hole_barrier_eV": -0.1, "work_of_separation_J_per_m2": 1.14, "shortest_distance_across_A": 2.71, "interface_dipole_eV": 2.93}, "standard_errors": {"work_of_separation_J_per_m2": 0.01, "electron_barrier_eV": 0.15, "hole_barrier_eV": 0.15, "interface_dipole_eV": 0.11, "shortest_distance_across_A": 0.01}, "definitions": {"electron_barrier_eV": "The substrate's conduction edge less the Fermi level.", "hole_barrier_eV": "The Fermi level less the substrate's valence edge.", "work_of_separation_J_per_m2": "The energy to part the interface into two relaxed slabs, with the film still strained.", "shortest_distance_across_A": "The shortest distance between an atom of the substrate and one of the film.", "interface_dipole_eV": "How far joining raises the film's levels against the substrate's, from where a common vacuum level puts them.", "standard_errors": "Rough allowances for tied endings, a field in a slab, charge in r²SCAN's bands or a semimetal's gap on the k-mesh. They aren't statistical, and leave out the method's own error."}, "search": ["the learned potential PET-MAD, with D3's dispersion, relaxed 30 placings of 3 pairs of endings, and has a work of separation of 1.23 J/m² for this one", "K₃Bi ends, before relaxing and in one cell of its face, in K, K₂Bi at 1.8 Å (the cut goes through a plane of K₂, and leaves it partly filled, with K)", "Pd₃S ends, before relaxing and in one cell of its face, in Pd, S at 0.6 Å, Pd at 1.3 Å, Pd₂ at 2.0 Å"], "other_endings": ["in the same DFT with Pd₃S ending in Pd, Pd at 0.3 Å, S at 1.0 Å, Pd at 1.7 Å, which ranks 0.03 J/m² behind: electron barrier −0.07 eV, hole barrier 0.14 eV, dipole +3.02 eV and work of separation 1.16 J/m², with a bare work function of 5.12 eV for Pd₃S and Pd–Bi nearest across (its joined cell's furthest atom, of Pd, moved 2.52 Å; less sure, for charge in r²SCAN's own bands, a negative barrier, a rearranged joined cell, a rearranged bare slab and the start of a reaction or of mixing)", "another pair of endings ties with the first, in this ranking or in the potential's alone, so its values could have come first"], "bonding": "shortest distance across 2.71 Å (Pd–Bi, the film's atom first); contacts within 1.17 times their covalent radii and 0.7 Å of both atoms' shortest: Pd–Bi 1.5 per nm² at 2.71–2.73 Å, S–K 8.3 per nm² at 3.01–3.44 Å, Pd–K 21.0 per nm² at 3.12–3.79 Å", "structure": {"cell_A": [[6.129, 0.0, 0.0], [0.0, 21.713, 0.0], [0.0, 0.0, 53.76]], "symbols": "K K K Bi K K Bi K K K K Bi K K Bi K K K K Bi K K Bi K K K K Bi K K Bi K K K K Bi K K Bi K K K K Bi K K Bi K K K K Bi K K Bi K K K K Bi K K Bi K K K K Bi K K Bi K K K K Bi K K Bi K Pd S Pd Pd Pd Pd S Pd Pd S Pd Pd Pd Pd S Pd Pd S Pd Pd Pd Pd S Pd Pd S Pd Pd Pd Pd S Pd Pd S Pd Pd Pd Pd S Pd Pd S Pd Pd Pd Pd S Pd Pd S Pd Pd Pd Pd S Pd Pd S Pd Pd Pd Pd S Pd Pd S Pd Pd Pd Pd S Pd Pd S Pd Pd Pd Pd S Pd Pd S Pd Pd Pd Pd S Pd Pd S Pd Pd Pd Pd S Pd Pd S Pd Pd Pd Pd S Pd Pd S Pd Pd Pd Pd S Pd Pd S Pd Pd Pd Pd S Pd", "substrate_atoms": 80, "positions_from_the_learned_potential_A": [[3.07, 8.15, 6.77], [6.13, 4.6, 8.5], [6.13, 0.83, 8.5], [0.0, 8.14, 8.63], [3.06, 6.32, 10.33], [3.06, 9.96, 10.34], [3.06, 2.71, 10.13], [6.13, 8.14, 12.14], [6.13, 2.71, 12.0], [3.06, 4.53, 13.83], [3.06, 0.9, 13.83], [3.06, 8.14, 13.83], [0.0, 6.33, 15.6], [0.0, 9.96, 15.6], [0.0, 2.71, 15.6], [3.06, 8.14, 17.37], [3.06, 2.71, 17.37], [6.13, 4.53, 19.14], [6.13, 0.9, 19.14], [6.13, 8.14, 19.14], [3.06, 6.33, 20.91], [3.06, 9.96, 20.91], [3.06, 2.71, 20.91], [6.13, 8.14, 22.68], [6.13, 2.71, 22.68], [3.06, 4.53, 24.45], [3.06, 0.9, 24.45], [3.06, 8.14, 24.45], [0.0, 6.33, 26.22], [0.0, 9.96, 26.22], [0.0, 2.71, 26.22], [3.11, 8.58, 28.1], [3.13, 3.65, 28.11], [3.28, 6.65, 31.23], [0.16, 1.37, 29.5], [0.11, 7.9, 29.64], [0.24, 5.04, 32.81], [0.69, 9.64, 32.91], [3.34, 2.69, 31.51], [0.39, 0.93, 33.06], [3.07, 19.0, 6.77], [6.13, 15.45, 8.5], [6.13, 11.69, 8.5], [0.0, 19.0, 8.63], [3.06, 17.18, 10.33], [3.06, 20.81, 10.34], [3.06, 13.57, 10.13], [6.13, 18.99, 12.14], [6.13, 13.57, 12.0], [3.06, 15.39, 13.83], [3.06, 11.76, 13.83], [3.06, 19.0, 13.83], [0.0, 17.18, 15.6], [0.0, 20.81, 15.6], [0.0, 13.57, 15.6], [3.06, 19.0, 17.37], [3.06, 13.57, 17.37], [6.13, 15.39, 19.14], [6.13, 11.76, 19.14], [6.13, 19.0, 19.14], [3.06, 17.18, 20.91], [3.06, 20.81, 20.91], [3.06, 13.57, 20.91], [6.13, 19.0, 22.68], [6.13, 13.57, 22.68], [3.06, 15.39, 24.45], [3.06, 11.76, 24.45], [3.06, 19.0, 24.45], [0.0, 17.18, 26.22], [0.0, 20.81, 26.22], [0.0, 13.57, 26.22], [3.13, 19.11, 27.96], [2.95, 13.92, 28.05], [3.56, 16.64, 31.17], [5.77, 11.67, 29.61], [0.12, 19.3, 29.64], [0.55, 18.24, 32.9], [3.34, 20.72, 31.3], [2.53, 12.85, 31.33], [5.58, 13.52, 32.99], [1.04, 5.82, 46.83], [0.41, 3.63, 46.99], [3.58, 1.61, 45.66], [5.11, 3.77, 45.17], [1.95, 3.74, 45.18], [0.45, 1.57, 44.28], [3.51, 4.58, 43.74], [3.44, 2.41, 43.01], [0.39, 3.69, 42.64], [0.38, 1.47, 41.98], [3.45, 4.6, 41.28], [4.98, 2.4, 40.6], [1.91, 2.4, 40.6], [0.38, 4.53, 39.91], [3.44, 3.33, 39.19], [3.49, 1.11, 38.53], [0.38, 2.36, 38.18], [0.41, 4.55, 37.43], [3.41, 3.23, 36.84], [5.1, 1.11, 35.95], [2.12, 0.92, 36.08], [0.74, 3.19, 35.56], [3.54, 1.29, 34.22], [3.22, 3.55, 34.13], [1.04, 10.16, 46.83], [0.41, 7.97, 46.99], [3.58, 5.95, 45.66], [5.11, 8.12, 45.17], [1.95, 8.09, 45.18], [0.45, 5.91, 44.28], [3.51, 8.92, 43.74], [3.44, 6.76, 43.01], [0.39, 8.03, 42.64], [0.38, 5.82, 41.98], [3.45, 8.94, 41.28], [4.98, 6.74, 40.6], [1.91, 6.74, 40.6], [0.38, 8.88, 39.91], [3.45, 7.66, 39.18], [3.5, 5.45, 38.53], [0.3, 6.71, 38.17], [0.47, 8.88, 37.46], [3.76, 7.59, 36.89], [4.98, 5.24, 35.92], [1.99, 5.55, 36.09], [0.21, 7.54, 35.5], [3.44, 5.92, 34.29], [3.72, 8.19, 34.25], [1.04, 14.5, 46.83], [0.41, 12.31, 46.99], [3.58, 10.29, 45.66], [5.11, 12.46, 45.17], [1.95, 12.43, 45.18], [0.45, 10.25, 44.28], [3.51, 13.26, 43.74], [3.44, 11.1, 43.01], [0.39, 12.37, 42.64], [0.38, 10.16, 41.98], [3.45, 13.29, 41.28], [4.98, 11.08, 40.6], [1.91, 11.08, 40.6], [0.38, 13.22, 39.91], [3.45, 12.0, 39.16], [3.45, 9.8, 38.53], [0.47, 11.07, 38.21], [0.4, 13.28, 37.46], [3.42, 11.92, 36.79], [5.11, 9.91, 36.09], [2.03, 9.62, 36.01], [0.67, 11.96, 35.62], [3.57, 10.57, 34.46], [2.76, 12.77, 34.06], [1.04, 18.84, 46.83], [0.41, 16.65, 46.99], [3.58, 14.63, 45.66], [5.11, 16.8, 45.17], [1.95, 16.77, 45.18], [0.45, 14.59, 44.28], [3.51, 17.6, 43.74], [3.44, 15.44, 43.01], [0.39, 16.72, 42.64], [0.38, 14.5, 41.98], [3.45, 17.63, 41.28], [4.98, 15.43, 40.6], [1.91, 15.43, 40.6], [0.38, 17.56, 39.91], [3.43, 16.41, 39.27], [3.54, 14.14, 38.6], [0.3, 15.47, 38.13], [0.49, 17.59, 37.25], [3.88, 16.31, 37.08], [4.93, 14.04, 36.03], [2.12, 14.26, 36.32], [0.52, 16.05, 35.22], [2.04, 14.92, 33.62], [3.8, 16.07, 34.48], [1.04, 1.47, 46.83], [0.41, 21.0, 46.99], [3.58, 18.98, 45.66], [5.11, 21.14, 45.17], [1.95, 21.11, 45.18], [0.45, 18.94, 44.28], [3.51, 0.23, 43.74], [3.44, 19.78, 43.01], [0.39, 21.06, 42.64], [0.38, 18.84, 41.98], [3.45, 0.26, 41.28], [4.98, 19.77, 40.6], [1.91, 19.77, 40.6], [0.38, 0.19, 39.91], [3.46, 20.71, 39.2], [3.24, 18.51, 38.52], [0.35, 19.68, 38.17], [0.45, 0.18, 37.47], [3.99, 20.54, 36.97], [5.09, 18.29, 35.7], [2.16, 18.27, 35.86], [0.52, 20.48, 35.54], [3.58, 18.49, 33.9], [3.19, 20.69, 34.41]], "relaxed_positions_A": [[3.07, 8.15, 6.77], [6.13, 4.6, 8.5], [6.13, 0.83, 8.5], [0.0, 8.14, 8.63], [3.06, 6.32, 10.33], [3.06, 9.96, 10.34], [3.06, 2.71, 10.13], [6.13, 8.14, 12.14], [6.13, 2.71, 12.0], [3.06, 4.53, 13.83], [3.06, 0.9, 13.83], [3.06, 8.14, 13.83], [0.0, 6.33, 15.6], [0.0, 9.96, 15.6], [0.0, 2.71, 15.6], [3.06, 8.14, 17.37], [3.06, 2.71, 17.37], [6.13, 4.53, 19.14], [6.13, 0.9, 19.14], [6.13, 8.14, 19.14], [3.06, 6.33, 20.91], [3.06, 9.96, 20.91], [3.06, 2.71, 20.91], [6.13, 8.14, 22.68], [6.13, 2.71, 22.68], [3.06, 4.53, 24.45], [3.06, 0.9, 24.45], [3.06, 8.14, 24.45], [0.0, 6.33, 26.22], [0.0, 9.96, 26.22], [0.0, 2.71, 26.22], [3.1, 8.64, 28.08], [3.1, 3.66, 28.11], [3.25, 6.65, 31.25], [0.15, 1.43, 29.51], [0.09, 7.91, 29.64], [0.21, 5.03, 32.82], [0.69, 9.63, 32.92], [3.3, 2.81, 31.48], [0.38, 0.96, 33.11], [3.07, 19.0, 6.77], [6.13, 15.45, 8.5], [6.13, 11.69, 8.5], [0.0, 19.0, 8.63], [3.06, 17.18, 10.33], [3.06, 20.81, 10.34], [3.06, 13.57, 10.13], [6.13, 18.99, 12.14], [6.13, 13.57, 12.0], [3.06, 15.39, 13.83], [3.06, 11.76, 13.83], [3.06, 19.0, 13.83], [0.0, 17.18, 15.6], [0.0, 20.81, 15.6], [0.0, 13.57, 15.6], [3.06, 19.0, 17.37], [3.06, 13.57, 17.37], [6.13, 15.39, 19.14], [6.13, 11.76, 19.14], [6.13, 19.0, 19.14], [3.06, 17.18, 20.91], [3.06, 20.81, 20.91], [3.06, 13.57, 20.91], [6.13, 19.0, 22.68], [6.13, 13.57, 22.68], [3.06, 15.39, 24.45], [3.06, 11.76, 24.45], [3.06, 19.0, 24.45], [0.0, 17.18, 26.22], [0.0, 20.81, 26.22], [0.0, 13.57, 26.22], [3.14, 19.19, 27.93], [2.95, 14.0, 28.06], [3.51, 16.65, 31.16], [5.72, 11.66, 29.58], [0.12, 19.32, 29.64], [0.58, 18.23, 32.91], [3.35, 20.77, 31.31], [2.49, 12.76, 31.31], [5.55, 13.53, 32.95], [1.05, 5.8, 46.84], [0.43, 3.61, 47.01], [3.6, 1.59, 45.68], [5.13, 3.76, 45.19], [1.97, 3.73, 45.19], [0.47, 1.55, 44.3], [3.53, 4.56, 43.76], [3.46, 2.4, 43.03], [0.41, 3.67, 42.66], [0.4, 1.46, 42.0], [3.47, 4.58, 41.3], [4.99, 2.38, 40.61], [1.93, 2.38, 40.61], [0.4, 4.52, 39.93], [3.46, 3.33, 39.21], [3.5, 1.12, 38.52], [0.42, 2.36, 38.22], [0.39, 4.53, 37.46], [3.4, 3.21, 36.81], [5.12, 1.08, 36.06], [2.09, 0.88, 36.13], [0.73, 3.16, 35.55], [3.55, 1.28, 34.34], [3.2, 3.56, 34.09], [1.05, 10.14, 46.84], [0.43, 7.95, 47.01], [3.6, 5.93, 45.68], [5.13, 8.1, 45.19], [1.97, 8.07, 45.19], [0.47, 5.89, 44.3], [3.53, 8.9, 43.76], [3.46, 6.74, 43.03], [0.41, 8.01, 42.66], [0.4, 5.8, 42.0], [3.47, 8.93, 41.3], [4.99, 6.72, 40.61], [1.93, 6.73, 40.61], [0.4, 8.86, 39.93], [3.47, 7.66, 39.2], [3.52, 5.45, 38.51], [0.36, 6.69, 38.21], [0.49, 8.86, 37.49], [3.71, 7.57, 36.87], [4.96, 5.23, 35.95], [1.98, 5.51, 36.1], [0.22, 7.51, 35.52], [3.42, 5.95, 34.34], [3.79, 8.21, 34.24], [1.05, 14.48, 46.84], [0.43, 12.3, 47.01], [3.6, 10.28, 45.68], [5.13, 12.44, 45.19], [1.97, 12.41, 45.19], [0.47, 10.23, 44.3], [3.53, 13.25, 43.76], [3.46, 11.08, 43.03], [0.41, 12.36, 42.66], [0.4, 10.14, 42.0], [3.47, 13.27, 41.3], [4.99, 11.07, 40.61], [1.93, 11.07, 40.61], [0.4, 13.2, 39.93], [3.46, 12.0, 39.19], [3.47, 9.8, 38.51], [0.46, 11.05, 38.23], [0.41, 13.26, 37.48], [3.43, 11.91, 36.78], [5.11, 9.87, 36.13], [2.03, 9.61, 36.02], [0.67, 11.94, 35.62], [3.57, 10.62, 34.53], [2.73, 12.8, 34.03], [1.05, 18.83, 46.84], [0.43, 16.64, 47.01], [3.6, 14.62, 45.68], [5.13, 16.79, 45.19], [1.97, 16.76, 45.19], [0.47, 14.58, 44.3], [3.53, 17.59, 43.76], [3.46, 15.43, 43.03], [0.41, 16.7, 42.66], [0.4, 14.48, 42.0], [3.47, 17.61, 41.3], [4.99, 15.41, 40.61], [1.93, 15.41, 40.61], [0.4, 17.54, 39.93], [3.44, 16.41, 39.28], [3.59, 14.12, 38.59], [0.27, 15.45, 38.15], [0.52, 17.57, 37.24], [3.82, 16.3, 37.06], [4.93, 14.02, 36.03], [2.13, 14.23, 36.32], [0.51, 16.03, 35.22], [1.99, 14.95, 33.61], [3.75, 16.1, 34.47], [1.05, 1.46, 46.84], [0.43, 20.98, 47.01], [3.6, 18.96, 45.68], [5.13, 21.13, 45.19], [1.97, 21.1, 45.19], [0.47, 18.92, 44.3], [3.53, 0.22, 43.76], [3.46, 19.77, 43.03], [0.41, 21.04, 42.66], [0.4, 18.83, 42.0], [3.47, 0.24, 41.3], [4.99, 19.75, 40.61], [1.93, 19.75, 40.61], [0.4, 0.17, 39.93], [3.48, 20.71, 39.23], [3.26, 18.52, 38.51], [0.38, 19.65, 38.18], [0.47, 0.16, 37.55], [3.98, 20.53, 36.95], [5.1, 18.27, 35.73], [2.17, 18.27, 35.84], [0.5, 20.46, 35.55], [3.66, 18.5, 33.87], [3.07, 20.64, 34.44]], "largest_force_eV_per_A": 0.022}, "notes_on_the_results": {"warnings": ["K₃Bi's bare levels, and so the dipole, are those of its partly filled plane, and may be far from a real surface's. So may the line-up, where the crystals hardly bond.", "Spin–orbit coupling may close or invert K₃Bi's gap, so its edges may be out by a few tenths of an eV.", "A negative barrier's size isn't reliable, since the edges were corrected after the charge had settled, and the k-mesh misses the band's extremum. It means that there is little or no barrier, and that the other is about the gap.", "The joined cell has rearranged, moving an atom of K in K₃Bi by 3.9 Å and an atom of S in Pd₃S by 1.8 Å, and another search could end elsewhere.", "The crystals have begun to react or mix, and the values include that. These atoms have lost at least half of their shortest bonds to their own crystal, and are bonded to the other: 1 Pd of Pd₃S (from S to K).", "The comparison with measurements had no search of the whole zone, and took every spin–orbit shift from r²SCAN, so it doesn't test how the edges of K₃Bi are found here."]}, "run_times": ["structure search with the learned potential PET-MAD and D3 (200 atoms): 505 s on 16 vCPUs (Intel Xeon).", "r²SCAN+rVV10 potentials and edges of a bulk crystal in our DFT code (8 atoms): 8 s on 16 vCPUs (AMD EPYC).", "HSE06 band edges of a bulk crystal in our DFT code (8 atoms): 17 s on 16 vCPUs (AMD EPYC).", "r²SCAN+rVV10 relaxation of a slab in our DFT code, 2 runs (200 atoms): 2,610 to 3,296 s each on 60 vCPUs (AMD EPYC, Intel Xeon).", "r²SCAN+rVV10 single point of a slab in our DFT code, 2 runs (200 atoms): 392 to 1,266 s each on 60 vCPUs (AMD EPYC, Intel Xeon).", "r²SCAN+rVV10 relaxation of a slab in our DFT code, 3 runs (80 to 120 atoms): 166 to 680 s each on 16 vCPUs (Intel Xeon).", "r²SCAN+rVV10 single point of a slab in our DFT code, 3 runs (80 to 120 atoms): 245 to 341 s each on 16 vCPUs (Intel Xeon).", "HSE06 band edges of K₃Bi, at listed points and over the zone, in our DFT code (8 atoms): 13 s on 16 vCPUs (Intel Xeon).", "HSE06 band edges of K₃Bi over the zone, without and with spin–orbit coupling, each started from r²SCAN, in our DFT code (8 atoms): 55 s on 16 vCPUs (Intel Xeon)."]}